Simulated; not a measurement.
{"material": "Cmc2₁ SrBi₂Ta₂O₉(100) on I4mm BaSrTi₂O₆(110) [perovskite (100)]", "family": "junctions of semiconductors and insulators", "design": {"substrate": "BaSrTi2O6", "film": "SrBi2Ta2O9", "fit": 1}, "method": "One abrupt interface between two stoichiometric slabs in vacuum, at 0 K, with the film strained to the substrate. Indices are on the axes of each space group's standard setting. Each crystal was relaxed beforehand in r²SCAN+rVV10 in VASP. The learned potential PET-MAD ranked its faces and endings, and with D3 chose the arrangement, and but for magnetic metals and some other magnets set the film's thinning and inner displacements and each slab's far face, which DFT holds as they are. r²SCAN+rVV10 in our DFT code (PAW, 480 eV, dipole correction) relaxed up to 6 Å on each side of the interface, and the same atoms of each slab alone, for up to three pairs of endings. The values are those of the pair with the highest work of separation less the cost of its two cuts, which is the potential's less what the bare slabs gain in DFT. Band edges are those of the unstrained bulk crystals in HSE06, plus any spin–orbit shift from r²SCAN in VASP, lined up by the atoms' potentials in each slab's middle, and followed to the interface along any field there.", "check_against_measurements": {"summary": "The valence offsets were compared with published measurements on 103 pairs, whatever face was measured, and the conduction offsets on 40, many of them derived from measured gaps. They were 0.91 and 0.93 eV off (root mean square). Half of the valence offsets were within 0.38 eV, but 19 missed by over 1 eV, and the worst by 3.9 eV. Sorted afterwards, those with a face that is said to be made neutral by a partly filled plane, or with a warning of a field, did no better than predicting no change, and those with a gap of over 6 eV were about 1.2 eV off. The work and the dipole are unchecked. About a fifth of the library was added after this comparison: most of its magnets, ordered alloys and semimetals, every crystal of over 24 atoms, and those with Pr, Nd or a noble gas.", "properties": {"valence offset": {"bar": "missed, with a mean error in a change of 0.92 eV, against a bar of 0.35 and 1.76 for predicting no change", "least_change_taken_as_resolved": "0.95 eV"}, "conduction offset": {"bar": "missed, with a mean error in a change of 0.70 eV, against a bar of 0.35 and 1.42 for predicting no change", "least_change_taken_as_resolved": "0.95 eV"}}}, "known_limit": "Our DFT code often warns that a k-mesh, which is shifted off Γ, lacks the crystal's symmetry. For 107 bulk crystals with that warning, the HSE06 gaps were within 0.1 eV of VASP's. Its effect on the slabs is untested.", "warnings": ["BaSrTi₂O₆ is a small ordered cell, which stands for a crystal whose mixed atoms are usually disordered. Its gap and band edges may differ from a random one's by a few tenths of an eV.", "Only those faces of SrBi₂Ta₂O₉ that have small cells were tried, so it may have one of lower energy.", "Nothing tests how far the two crystals would react in time, or whether this interface could be grown. Other faces, endings or oxygen contents can give very different values."], "caution": "Some of these results are doubtful; see the notes after them.", "substrate": {"formula": "BaSrTi2O6", "space_group": "I4mm", "lattice_lengths_A": [5.577, 5.577, 7.928], "face": "(110)", "cells_in_the_ending": 1, "outer_planes_before_relaxing": "Ti₂O₄, BaSrO₂ at 2.0 Å", "on_the_relaxed_bare_face": "each element's outermost atom lies at a depth of 0.0 Å for O, 0.1 Å for Ti, 1.8 Å for Sr and 1.9 Å for Ba", "hse06_gap_eV": 3.31, "r2scan_rvv10_gap_without_spin_orbit_coupling_eV": 2.23, "spin_orbit_coupling_included": true, "bare_ionisation_energy_eV": 7.32, "bare_electron_affinity_eV": 4.01}, "film": {"formula": "SrBi2Ta2O9", "space_group": "Cmc2_1", "lattice_lengths_A": [24.755, 5.533, 5.518], "face": "(100)", "cells_in_the_ending": 1, "outer_planes_before_relaxing": "O₂, Bi₂ at 1.3 Å, O₂ at 2.3 Å (the cut goes through a plane of O₄, and leaves it partly filled, with O₂)", "on_the_relaxed_bare_face": "each element's outermost atom lies at a depth of 0.0 Å for O, 1.1 Å for Bi, 4.2 Å for Ta and 6.3 Å for Sr", "note": "The lattice lengths are the unstrained crystal's, and the bare levels the strained film's.", "hse06_gap_eV": 3.74, "r2scan_rvv10_gap_without_spin_orbit_coupling_eV": 2.9, "spin_orbit_coupling_included": true, "bare_ionisation_energy_eV": 8.64, "bare_electron_affinity_eV": 4.91}, "fit": "1 cell of SrBi₂Ta₂O₉(100) on 1 of BaSrTi₂O₆(110), with [001] along [1-11], in 31.3 Å² and 106 atoms; the film is strained by +1.5% and +0.9% in the plane and −0.5% along its normal", "values": {"valence_offset_eV": -0.07, "conduction_offset_eV": 0.36, "work_of_separation_J_per_m2": 1.99, "shortest_distance_across_A": 1.93, "interface_dipole_eV": 1.26, "alignment": "between types I and II, as the two valence edges are nearly level"}, "standard_errors": {}, "definitions": {"valence_offset_eV": "The film's valence edge less the substrate's.", "conduction_offset_eV": "The film's conduction edge less the substrate's.", "work_of_separation_J_per_m2": "The energy to part the interface into two relaxed slabs, with the film still strained.", "shortest_distance_across_A": "The shortest distance between an atom of the substrate and one of the film.", "interface_dipole_eV": "How far joining raises the film's levels against the substrate's, from where a common vacuum level puts them."}, "search": ["the learned potential PET-MAD, with D3's dispersion, relaxed 32 placings of 2 pairs of endings, and has a work of separation of 1.99 J/m² for this one", "BaSrTi₂O₆ ends, before relaxing and in one cell of its face, in Ti₂O₄, BaSrO₂ at 2.0 Å", "SrBi₂Ta₂O₉ ends, before relaxing and in one cell of its face, in O₂, Bi₂ at 1.3 Å, O₂ at 2.3 Å (the cut goes through a plane of O₄, and leaves it partly filled, with O₂)", "BaSrTi₂O₆'s indices are on its ordered cell's axes, and its (110) is the (100) face of its parent perovskite"], "other_endings": ["in the same DFT with BaSrTi₂O₆ ending in BaSrO₂, Ti₂O₄ at 2.0 Å, which ranks 0.68 J/m² behind: valence offset −1.07 eV, conduction offset −0.64 eV, dipole +3.40 eV and work of separation 1.32 J/m², with a bare ionisation energy of 4.17 eV for BaSrTi₂O₆ and Bi–O nearest across (its joined cell's furthest atom, of Bi, moved 0.91 Å)"], "bonding": "shortest distance across 1.93 Å (O–Ti, the film's atom first); contacts within 1.17 times their covalent radii and 0.7 Å of both atoms' shortest: O–Ti 6.4 per nm² at 1.93–1.94 Å, Bi–O 6.4 per nm² at 2.30–2.39 Å", "structure": {"cell_A": [[5.592, 0.0, 0.0], [-0.029, 5.591, 0.0], [0.0, 0.0, 57.6]], "symbols": "Ba Sr O O O Ti Ti O O O Ba Sr O O O Ti Ti O O O Ba Sr O O O Ti Ti O O O Ba Sr O O O Ti Ti O O O Ba Sr O O O Ti Ti O O O O O Bi Bi O O Ta Ta O O O O Sr Sr O O O O O O Ta Ta O O Bi Bi O O O O Bi Bi O O Ta Ta O O O O Sr Sr O O O O Ta Ta O O O O Bi Bi O O", "substrate_atoms": 50, "positions_from_the_learned_potential_A": [[2.77, 2.82, 6.81], [0.0, 0.01, 7.1], [2.72, 0.03, 6.82], [5.54, 2.87, 6.82], [1.34, 4.23, 8.76], [2.79, 0.01, 8.72], [-0.01, 2.8, 8.72], [4.12, 4.24, 8.74], [1.35, 1.45, 8.75], [4.15, 1.43, 8.73], [5.57, 0.02, 10.78], [2.78, 2.81, 10.77], [5.51, 2.84, 10.75], [2.75, 0.06, 10.75], [4.13, 1.45, 12.7], [-0.01, 2.79, 12.71], [2.77, 5.59, 12.71], [1.33, 1.46, 12.71], [4.11, 4.25, 12.71], [1.32, 4.25, 12.71], [2.76, 2.82, 14.68], [5.58, 0.01, 14.68], [2.74, 0.05, 14.68], [5.53, 2.85, 14.68], [1.32, 4.25, 16.64], [2.77, 5.59, 16.65], [-0.01, 2.79, 16.65], [4.11, 4.25, 16.65], [1.33, 1.46, 16.65], [4.13, 1.45, 16.65], [5.57, 0.02, 18.62], [2.77, 2.8, 18.62], [5.52, 2.84, 18.62], [2.75, 0.06, 18.62], [4.12, 1.44, 20.58], [0.02, 2.8, 20.59], [2.84, 0.02, 20.58], [1.32, 1.47, 20.59], [4.08, 4.24, 20.58], [1.3, 4.24, 20.61], [2.77, 2.82, 22.58], [0.02, 5.56, 22.54], [2.73, 0.07, 22.56], [5.49, 2.85, 22.56], [1.35, 4.22, 24.64], [2.84, 5.54, 24.51], [0.04, 2.73, 24.52], [4.21, 4.41, 24.42], [1.18, 1.37, 24.41], [3.98, 1.61, 24.72], [0.29, 2.89, 50.79], [3.09, 2.28, 50.79], [1.9, 3.52, 49.68], [4.69, 1.67, 49.67], [4.37, 3.41, 48.39], [1.59, 1.79, 48.39], [4.44, 3.97, 46.59], [1.66, 1.22, 46.59], [2.95, 5.36, 46.64], [0.15, 5.43, 46.64], [0.23, 2.64, 46.15], [3.03, 2.56, 46.15], [4.48, 1.19, 44.53], [1.67, 4.01, 44.53], [1.57, 0.97, 44.53], [4.34, 4.23, 44.53], [3.05, 2.54, 42.83], [0.25, 2.65, 42.83], [0.12, 5.47, 42.46], [2.9, 5.31, 42.45], [1.66, 1.21, 42.46], [4.45, 3.99, 42.46], [1.53, 1.56, 40.61], [4.32, 3.66, 40.61], [4.85, 1.42, 39.62], [2.04, 3.85, 39.61], [0.43, 5.51, 38.41], [3.23, 5.34, 38.41], [3.24, 2.54, 38.35], [0.45, 2.71, 38.34], [2.06, 1.06, 37.15], [4.83, 4.22, 37.14], [4.34, 0.86, 36.14], [1.52, 4.36, 36.14], [4.46, 1.19, 34.3], [1.65, 4.01, 34.3], [2.91, 2.52, 34.3], [0.13, 2.67, 34.3], [0.23, 5.45, 33.92], [3.04, 5.33, 33.92], [4.47, 3.99, 32.22], [1.69, 1.22, 32.22], [1.56, 3.77, 32.22], [4.36, 1.43, 32.22], [3.01, 5.37, 30.51], [0.21, 5.42, 30.51], [1.65, 3.98, 30.15], [4.47, 1.18, 30.17], [0.18, 2.62, 30.28], [2.98, 2.58, 30.15], [1.49, 4.18, 28.31], [4.47, 1.04, 28.27], [3.38, 2.2, 26.85], [0.48, 5.09, 26.66], [2.61, 0.19, 26.4], [5.42, 2.97, 26.43]], "relaxed_positions_A": [[2.77, 2.82, 6.81], [0.0, 0.01, 7.1], [2.72, 0.03, 6.82], [5.54, 2.87, 6.82], [1.34, 4.23, 8.76], [2.79, 0.01, 8.72], [-0.01, 2.8, 8.72], [4.12, 4.24, 8.74], [1.35, 1.45, 8.75], [4.15, 1.43, 8.73], [5.57, 0.02, 10.78], [2.78, 2.81, 10.77], [5.51, 2.84, 10.75], [2.75, 0.06, 10.75], [4.13, 1.45, 12.7], [-0.01, 2.79, 12.71], [2.77, 5.59, 12.71], [1.33, 1.46, 12.71], [4.11, 4.25, 12.71], [1.32, 4.25, 12.71], [2.76, 2.82, 14.68], [5.58, 0.01, 14.68], [2.74, 0.05, 14.68], [5.53, 2.85, 14.68], [1.32, 4.25, 16.64], [2.77, 5.59, 16.65], [-0.01, 2.79, 16.65], [4.11, 4.25, 16.65], [1.33, 1.46, 16.65], [4.13, 1.45, 16.65], [5.57, 0.02, 18.62], [2.77, 2.8, 18.62], [5.52, 2.84, 18.62], [2.75, 0.06, 18.62], [4.12, 1.44, 20.59], [0.02, 2.8, 20.59], [2.83, 0.01, 20.59], [1.33, 1.47, 20.58], [4.08, 4.24, 20.58], [1.3, 4.25, 20.62], [2.77, 2.82, 22.58], [0.01, 5.57, 22.54], [2.73, 0.07, 22.56], [5.49, 2.85, 22.56], [1.36, 4.21, 24.64], [2.84, 5.54, 24.52], [0.04, 2.73, 24.52], [4.21, 4.41, 24.42], [1.18, 1.37, 24.41], [3.98, 1.61, 24.72], [0.3, 2.88, 50.78], [3.09, 2.27, 50.78], [1.91, 3.51, 49.68], [4.7, 1.66, 49.67], [4.38, 3.4, 48.39], [1.59, 1.78, 48.38], [4.44, 3.96, 46.58], [1.66, 1.21, 46.58], [2.96, 5.35, 46.63], [0.16, 5.42, 46.64], [0.24, 2.63, 46.14], [3.03, 2.55, 46.14], [4.49, 1.18, 44.53], [1.68, 4.0, 44.53], [1.58, 0.96, 44.53], [4.35, 4.22, 44.53], [3.05, 2.53, 42.83], [0.25, 2.64, 42.83], [0.12, 5.46, 42.46], [2.91, 5.3, 42.45], [1.67, 1.2, 42.45], [4.45, 3.98, 42.45], [1.53, 1.55, 40.61], [4.33, 3.65, 40.61], [4.86, 1.41, 39.61], [2.05, 3.84, 39.6], [0.44, 5.5, 38.41], [3.23, 5.33, 38.4], [3.25, 2.53, 38.34], [0.45, 2.7, 38.34], [2.07, 1.05, 37.14], [4.84, 4.21, 37.13], [4.34, 0.85, 36.14], [1.52, 4.35, 36.14], [4.47, 1.18, 34.29], [1.66, 4.0, 34.29], [2.92, 2.51, 34.3], [0.13, 2.66, 34.29], [0.24, 5.44, 33.92], [3.04, 5.32, 33.92], [4.47, 3.98, 32.22], [1.69, 1.21, 32.22], [1.56, 3.76, 32.22], [4.36, 1.42, 32.22], [3.02, 5.36, 30.5], [0.22, 5.41, 30.5], [1.65, 3.96, 30.15], [4.48, 1.17, 30.17], [0.19, 2.6, 30.28], [2.99, 2.56, 30.14], [1.48, 4.19, 28.31], [4.47, 1.04, 28.26], [3.37, 2.21, 26.85], [0.47, 5.09, 26.68], [2.6, 0.19, 26.41], [5.41, 2.97, 26.44]], "largest_force_eV_per_A": 0.05}, "notes_on_the_results": {"warnings": ["SrBi₂Ta₂O₉'s bare levels, and so the dipole, are those of its partly filled plane, and may be far from a real surface's. So may the line-up, where the crystals hardly bond.", "The joined cell has rearranged, moving an atom of O in SrBi₂Ta₂O₉ by 2.6 Å, and another search could end elsewhere."]}, "run_times": ["structure search with the learned potential PET-MAD and D3 (106 atoms): 344 s on 16 vCPUs (AMD EPYC).", "r²SCAN+rVV10 potentials and edges of a bulk crystal in our DFT code, 2 runs (10 to 28 atoms): 10 to 16 s each on 16 vCPUs (AMD EPYC).", "HSE06 band edges of a bulk crystal in our DFT code (10 atoms): 11 s on 16 vCPUs (AMD EPYC).", "HSE06 band edges of a bulk crystal in our DFT code (28 atoms): 33 s on 60 vCPUs (AMD EPYC).", "r²SCAN+rVV10 relaxation of a slab in our DFT code, 5 runs (50 to 106 atoms): 38 to 644 s each on 16 vCPUs (AMD EPYC, Intel Xeon).", "r²SCAN+rVV10 single point of a slab in our DFT code, 5 runs (50 to 106 atoms): 18 to 108 s each on 16 vCPUs (AMD EPYC)."]}